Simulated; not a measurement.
{"formula": "K2YIO6", "space_group": "Fm-3m", "property": "orbital make-up of the electronic states", "method": {"name": "r²SCAN, with Löwdin's projections of the states", "program": "our DFT code", "known_error": "In our tests on 61 crystals, our DFT code and VASP agreed within 0.05 eV on a centre and 1 point on a share nine times in ten, but another choice of orbitals often changes a share by 10 to 60% of itself, and typically moves a centre by 0.1 eV, or by 0.3 for an early metal's d and 0.7 for a metal's p."}, "notes": ["Our DFT code projects the states on free atoms' orbitals, made orthogonal by Löwdin's method, and our own script averages over energy, so counts and shares are approximate.", "A shell's centre is the mean energy of the middle 80% of its filled states, over all its element's atoms, and its marks are the means around their 10% and 90% points. Its count includes its share of the bonds, so a formally empty shell has one too.", "What a shell has below the lowest energy that is counted, as in the 2s bands of N, O and F, is left out, so its count can be short.", "Energies are from the valence-band top, and states are counted down to −12 eV, or −17 for K 3p. A shell may have gaps between its marks, so its centre is a mean and needn't be a level. Weight in a distant band can pull a mark far out, and the centre too.", "The shares of the highest filled and the lowest empty state are means over any states that are degenerate with them. Those within 0.3 eV can differ, since a flatter band nearby can outweigh that state.", "The d shell of Y is wide enough to take in part of the neighbours' states, so its weight in the filled states can be too high.", "These states are calculated without spin–orbit coupling, which would split I 5p.", "The remaining notes are on the crystal's structure and ground state.", "The gap in r²SCAN is typically 20 to 30% too narrow, by our tests."], "caution": "Some of these results are doubtful; see the notes after them.", "values": {"filled_shells": {"K 3p": {"electrons_per_atom": 6.0, "centre_eV": -11.35, "lower_mark_eV": -11.5, "upper_mark_eV": -11.2}, "Y 4d": {"electrons_per_atom": 1.3, "centre_eV": -3.12, "lower_mark_eV": -8.1, "upper_mark_eV": -1.2}, "I 5p": {"electrons_per_atom": 1.4, "centre_eV": -6.07, "lower_mark_eV": -6.4, "upper_mark_eV": -5.6}, "O 2p": {"electrons_per_atom": 5.0, "centre_eV": -2.12, "lower_mark_eV": -5.5, "upper_mark_eV": -0.4}}, "shares_within_0.3_eV_of_the_valence_band_top_percent": {"O 2p": 99, "the rest": 1}, "shares_within_0.3_eV_of_the_conduction_band_bottom_percent": {"O 2p": 43, "Y 4d": 17, "the rest": 40}, "shares_of_the_highest_filled_state_percent": {"O 2p": 100}, "shares_of_the_lowest_empty_state_percent": {"O 2p": 40, "Y 4d": 19, "the rest": 40}}, "structure": {"cell": {"a": 8.226}, "sites": [["K", "8c", 0.25, 0.25, 0.25], ["Y", "4a", 0, 0, 0], ["I", "4b", 0.5, 0.5, 0.5], ["O", "24e", 0.2717, 0, 0]], "relaxed_in": "r²SCAN", "starting_structure": "a guess, made by putting other elements into another crystal's structure, and relaxing or resizing it with learned potentials"}, "ground_state": {"method": "r²SCAN", "program": "our DFT code", "energy_above_hull_meV_per_atom": 0, "magnetic_order": "none"}, "notes_on_the_results": {"notes": ["The highest energy at which K 3p holds most of the states is −11.23 eV, and the next band begins 0.30 eV above that.", "The rest of the states lies in shells that aren't named, such as most elements' outer s, or in no orbital, as between the atoms. At the conduction-band bottom it is so large that the named shells are a poor description. Most metals' empty p shells aren't projected on, so their neighbours' counts and shares take in part of that weight."]}, "run_times": {"this_property": ["Our DFT code, r²SCAN single point with density of states (10 atoms, 6×6×6 k-mesh, 12×12×12 k-mesh for the density of states): 4 s on 16 vCPUs (AMD EPYC)."]}}